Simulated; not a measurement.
{"material": "F-43m CdTe(110) on I4₁/amd HfSiO₄(101)", "family": "junctions of semiconductors and insulators", "design": {"substrate": "HfSiO4", "film": "CdTe", "fit": 1}, "method": "One abrupt interface between two stoichiometric slabs in vacuum, at 0 K, with the film strained to the substrate. Each crystal was relaxed beforehand in r²SCAN+rVV10 in VASP. The learned potential PET-MAD ranked its faces and endings, and with D3 chose the arrangement, and but for a ferromagnet set the film's thinning and inner displacements and each slab's far face, which DFT holds as they are. r²SCAN+rVV10 in our DFT code (PAW, 480 eV, dipole correction) relaxed up to 6 Å on each side of the interface, and the same atoms of each slab alone, for up to three pairs of endings. The values are those of the pair with the highest work of separation less what its two cuts cost in the potential. Band edges are those of the unstrained bulk crystals in HSE06, plus any spin–orbit shift from r²SCAN in VASP, lined up by the atoms' potentials in each slab's middle, and followed to the interface along any field there.", "check_against_measurements": {"summary": "The valence offsets were compared with published measurements on 103 pairs, whatever face was measured, and the conduction offsets on 40, many of them derived from measured gaps. They were 0.91 and 0.93 eV off (root mean square). Half of the valence offsets were within 0.38 eV, but 19 missed by over 1 eV, and the worst by 3.9 eV. Sorted afterwards, those with a face that is said to be made neutral by a partly filled plane, or with a warning of a field, did no better than predicting no change, and those with a gap of over 6 eV were about 1.2 eV off. The work and the dipole are unchecked. About a fifth of the library was added after this comparison: most of its magnets, ordered alloys and semimetals, every crystal of over 24 atoms, and those with Pr, Nd or a noble gas.", "properties": {"valence offset": {"bar": "missed, with a mean error in a change of 0.92 eV, against a bar of 0.35 and 1.76 for predicting no change", "least_change_taken_as_resolved": "0.95 eV"}, "conduction offset": {"bar": "missed, with a mean error in a change of 0.70 eV, against a bar of 0.35 and 1.42 for predicting no change", "least_change_taken_as_resolved": "0.95 eV"}}}, "known_limit": "Our DFT code often warns that a k-mesh, which is shifted off Γ, lacks the crystal's symmetry. For 107 bulk crystals with that warning, the HSE06 gaps were within 0.1 eV of VASP's. Its effect on the slabs is untested.", "warnings": ["Nothing tests whether the two crystals would react, or whether this interface could be grown. Other faces, endings or oxygen contents can give very different values."], "substrate": {"formula": "HfSiO4", "space_group": "I4_1/amd", "lattice_lengths_A": [6.557, 6.557, 5.963], "face": "(101)", "cells_in_the_ending": 1, "outer_planes_before_relaxing": "Hf, O₃ at 0.4 Å, SiO at 1.1 Å, SiO at 2.2 Å", "hse06_gap_eV": 7.29, "spin_orbit_coupling_included": true, "bare_ionisation_energy_eV": 7.26, "bare_electron_affinity_eV": -0.03}, "film": {"formula": "CdTe", "space_group": "F-43m", "lattice_lengths_A": [6.527, 6.527, 6.527], "face": "(110)", "cells_in_the_ending": 1, "outer_planes_before_relaxing": "CdTe, CdTe at 2.3 Å", "hse06_gap_eV": 1.29, "spin_orbit_coupling_included": true, "bare_ionisation_energy_eV": 5.41, "bare_electron_affinity_eV": 4.11}, "fit": "2 cells of CdTe(110) on 2 of HfSiO₄(101), with [001] along [010], in 58.1 Å² and 160 atoms; the film is strained by +0.5% and −4.0% in the plane and +1.4% along its normal", "values": {"valence_offset_eV": 2.23, "conduction_offset_eV": -3.77, "work_of_separation_J_per_m2": 0.46, "shortest_distance_across_A": 2.35, "interface_dipole_eV": 0.38, "alignment": "straddling (type I), with the lower conduction edge in CdTe and the higher valence edge in CdTe"}, "standard_errors": {}, "definitions": {"valence_offset_eV": "The film's valence edge less the substrate's.", "conduction_offset_eV": "The film's conduction edge less the substrate's.", "work_of_separation_J_per_m2": "The energy to part the interface into two relaxed slabs, with the film still strained.", "shortest_distance_across_A": "The shortest distance between an atom of the substrate and one of the film.", "interface_dipole_eV": "How far joining raises the film's levels against the substrate's, from where a common vacuum level puts them."}, "search": ["the learned potential PET-MAD, with D3's dispersion, relaxed 32 placings, and has a work of separation of 0.48 J/m² for this one", "HfSiO₄ ends, before relaxing and in one cell of its face, in Hf, O₃ at 0.4 Å, SiO at 1.1 Å, SiO at 2.2 Å", "CdTe ends, before relaxing and in one cell of its face, in CdTe, CdTe at 2.3 Å"], "other_endings": [], "bonding": "shortest distance across 2.35 Å (Cd–O, the film's atom first); contacts within 1.17 times their covalent radii and 0.7 Å of both atoms' shortest: Cd–O 1.7 per nm² at 2.35 Å, Te–Hf 1.7 per nm² at 3.11 Å, Cd–Hf 1.7 per nm² at 3.52 Å", "structure": {"cell_A": [[-3.9, 5.271, 0.0], [-7.125, -5.271, 0.0], [0.0, 0.0, 57.6]], "symbols": "Hf O O O O Si Si O O O O Hf Hf O O O O Si Si O O O O Hf Hf O O O O Si Si O O O O Hf Hf O O O O Si Si O O O O Hf Hf O O O O Si Si O O O O Hf Hf O O O O Si Si O O O O Hf Hf O O O O Si Si O O O O Hf Hf O O O O Si Si O O O O Hf Hf O O O O Si Si O O O O Hf Hf O O O O Si Si O O O O Hf Cd Te Cd Te Cd Te Cd Te Cd Te Cd Te Cd Te Cd Te Cd Te Cd Te Cd Te Cd Te Cd Te Cd Te Cd Te Cd Te Cd Te Cd Te Cd Te Cd Te", "substrate_atoms": 120, "positions_from_the_learned_potential_A": [[-8.14, -1.94, 6.78], [-9.51, -0.5, 6.61], [-7.16, -3.67, 6.61], [-2.64, 2.13, 7.07], [-6.58, -0.79, 7.43], [-5.23, 0.2, 7.35], [-2.56, 2.19, 8.65], [-8.35, -2.1, 8.79], [-5.11, 0.3, 9.03], [-3.82, 2.77, 9.46], [-2.38, 0.81, 9.46], [-6.82, -0.97, 9.75], [-4.12, 1.03, 10.82], [-7.16, -2.73, 11.17], [-8.61, -0.78, 11.17], [-5.86, -0.26, 11.43], [-2.65, 2.11, 11.92], [-8.47, -2.19, 11.94], [-5.72, -0.15, 13.04], [-4.41, 0.81, 13.06], [-8.34, -2.09, 13.55], [-1.51, 0.39, 13.84], [-3.97, 3.71, 13.84], [-2.96, 1.89, 14.15], [-7.33, -1.35, 15.25], [-3.27, 0.15, 15.56], [-4.71, 2.1, 15.56], [-1.96, 2.63, 15.84], [-5.88, -0.27, 16.33], [-4.58, 0.69, 16.35], [-8.94, -2.54, 17.46], [-7.64, -1.57, 17.48], [-4.44, 0.8, 17.97], [-3.12, 3.28, 18.25], [-1.68, 1.33, 18.25], [-6.19, -0.5, 18.56], [-3.43, 1.54, 19.66], [-6.5, -2.24, 19.97], [-7.94, -0.29, 19.97], [-5.18, 0.24, 20.25], [-1.98, 2.61, 20.74], [-7.8, -1.69, 20.76], [-5.04, 0.35, 21.87], [-3.74, 1.31, 21.89], [-7.67, -1.6, 22.38], [-0.84, 0.89, 22.65], [-3.3, 4.2, 22.64], [-2.28, 2.39, 22.98], [-6.71, -0.86, 24.05], [-2.57, 0.63, 24.37], [-4.01, 2.6, 24.36], [-8.45, -2.08, 24.75], [-5.19, 0.26, 25.05], [-3.83, 1.22, 25.17], [-8.33, -1.98, 26.41], [-6.97, -1.0, 26.37], [-3.78, 1.26, 26.76], [-9.55, -1.3, 27.2], [-8.02, -3.4, 27.06], [-5.35, 0.01, 27.06], [-6.52, 3.33, 6.78], [-3.99, -0.5, 6.61], [-5.54, 1.6, 6.61], [-8.15, 2.13, 7.07], [-1.06, -0.79, 7.43], [-10.75, 0.2, 7.35], [-4.17, -3.08, 8.65], [-2.84, -2.1, 8.79], [-6.72, -4.97, 9.03], [-5.44, -2.5, 9.46], [-7.89, 0.81, 9.46], [-1.31, -0.97, 9.75], [-5.74, -4.24, 10.82], [-5.55, 2.54, 11.17], [-3.1, -0.78, 11.17], [-0.35, -0.26, 11.43], [-8.17, 2.11, 11.92], [-2.96, -2.19, 11.94], [-4.11, 5.12, 13.04], [-6.03, -4.46, 13.06], [-2.82, -2.09, 13.55], [-7.02, 0.39, 13.84], [-5.58, -1.56, 13.84], [-4.58, -3.38, 14.15], [-1.82, -1.35, 15.25], [-8.78, 0.15, 15.56], [-6.33, -3.17, 15.56], [-3.57, -2.64, 15.84], [-4.27, 5.0, 16.33], [-6.19, -4.58, 16.35], [-3.43, -2.54, 17.46], [-2.13, -1.57, 17.48], [-6.05, -4.47, 17.97], [-4.74, -1.99, 18.25], [-7.19, 1.33, 18.25], [-0.68, -0.5, 18.56], [-5.04, -3.73, 19.66], [-4.88, 3.03, 19.97], [-2.43, -0.29, 19.97], [-6.8, -5.03, 20.25], [-7.49, 2.61, 20.74], [-2.29, -1.69, 20.76], [-6.66, -4.92, 21.87], [-5.35, -3.96, 21.89], [-2.16, -1.6, 22.39], [-6.36, 0.88, 22.64], [-4.91, -1.06, 22.65], [-3.9, -2.88, 22.98], [-5.05, 4.39, 24.07], [-8.11, 0.67, 24.35], [-5.65, -2.64, 24.36], [-6.76, 3.03, 24.79], [-6.8, -5.02, 25.03], [-5.49, -4.04, 25.16], [-6.6, 3.18, 26.42], [-5.29, 4.18, 26.33], [-5.39, -3.96, 26.74], [-3.97, -1.4, 27.13], [-6.31, 1.85, 27.37], [-7.05, -5.13, 27.12], [-6.43, -1.21, 50.14], [-5.48, 1.22, 50.99], [-6.26, 2.28, 48.52], [-5.18, -2.91, 48.37], [-6.14, -1.6, 46.09], [-5.38, 1.1, 46.09], [-6.31, 2.36, 43.75], [-5.21, -2.86, 43.75], [-6.14, -1.6, 41.41], [-5.38, 1.1, 41.41], [-6.31, 2.36, 39.07], [-5.21, -2.86, 39.07], [-6.14, -1.6, 36.73], [-5.38, 1.1, 36.73], [-6.31, 2.36, 34.39], [-5.21, -2.86, 34.39], [-5.98, -1.52, 32.05], [-5.44, 1.21, 31.92], [-6.63, 2.47, 29.6], [-5.48, -2.69, 29.63], [-2.87, 1.42, 50.14], [-9.04, -1.41, 50.99], [-9.82, -0.35, 48.52], [-1.61, -0.27, 48.37], [-2.58, 1.04, 46.09], [-8.94, -1.54, 46.09], [-9.87, -0.28, 43.75], [-1.65, -0.22, 43.75], [-2.58, 1.04, 41.41], [-8.94, -1.54, 41.41], [-9.87, -0.28, 39.07], [-1.65, -0.22, 39.07], [-2.58, 1.04, 36.73], [-8.94, -1.54, 36.73], [-9.87, -0.28, 34.39], [-1.65, -0.22, 34.39], [-2.65, 0.99, 32.0], [-8.81, -1.63, 32.21], [-10.09, 0.08, 30.54], [-1.66, -0.23, 29.66]], "relaxed_positions_A": [[-8.14, -1.94, 6.78], [-9.51, -0.5, 6.61], [-7.16, -3.67, 6.61], [-2.64, 2.13, 7.07], [-6.58, -0.79, 7.43], [-5.23, 0.2, 7.35], [-2.56, 2.19, 8.65], [-8.35, -2.1, 8.79], [-5.11, 0.3, 9.03], [-3.82, 2.77, 9.46], [-2.38, 0.81, 9.46], [-6.82, -0.97, 9.75], [-4.12, 1.03, 10.82], [-7.16, -2.73, 11.17], [-8.61, -0.78, 11.17], [-5.86, -0.26, 11.43], [-2.65, 2.11, 11.92], [-8.47, -2.19, 11.94], [-5.72, -0.15, 13.04], [-4.41, 0.81, 13.06], [-8.34, -2.09, 13.55], [-1.51, 0.39, 13.84], [-3.97, 3.71, 13.84], [-2.96, 1.89, 14.15], [-7.33, -1.35, 15.25], [-3.27, 0.15, 15.56], [-4.71, 2.1, 15.56], [-1.96, 2.63, 15.84], [-5.88, -0.27, 16.33], [-4.58, 0.69, 16.35], [-8.94, -2.54, 17.46], [-7.64, -1.57, 17.48], [-4.44, 0.8, 17.97], [-3.12, 3.28, 18.25], [-1.68, 1.33, 18.25], [-6.19, -0.5, 18.56], [-3.43, 1.54, 19.66], [-6.5, -2.24, 19.97], [-7.94, -0.29, 19.97], [-5.18, 0.24, 20.25], [-1.98, 2.61, 20.74], [-7.8, -1.69, 20.76], [-5.04, 0.35, 21.87], [-3.74, 1.31, 21.89], [-7.67, -1.6, 22.38], [-0.84, 0.89, 22.65], [-3.3, 4.2, 22.64], [-2.28, 2.39, 22.99], [-6.71, -0.86, 24.05], [-2.58, 0.63, 24.37], [-4.01, 2.6, 24.35], [-8.45, -2.08, 24.75], [-5.19, 0.25, 25.05], [-3.84, 1.22, 25.17], [-8.32, -1.98, 26.42], [-6.97, -1.0, 26.37], [-3.79, 1.27, 26.76], [-9.54, -1.31, 27.22], [-8.01, -3.41, 27.06], [-5.35, 0.02, 27.07], [-6.52, 3.33, 6.78], [-3.99, -0.5, 6.61], [-5.54, 1.6, 6.61], [-8.15, 2.13, 7.07], [-1.06, -0.79, 7.43], [-10.75, 0.2, 7.35], [-4.17, -3.08, 8.65], [-2.84, -2.1, 8.79], [-6.72, -4.97, 9.03], [-5.44, -2.5, 9.46], [-7.89, 0.81, 9.46], [-1.31, -0.97, 9.75], [-5.74, -4.24, 10.82], [-5.55, 2.54, 11.17], [-3.1, -0.78, 11.17], [-0.35, -0.26, 11.43], [-8.17, 2.11, 11.92], [-2.96, -2.19, 11.94], [-4.11, 5.12, 13.04], [-6.03, -4.46, 13.06], [-2.82, -2.09, 13.55], [-7.02, 0.39, 13.84], [-5.58, -1.56, 13.84], [-4.58, -3.38, 14.15], [-1.82, -1.35, 15.25], [-8.78, 0.15, 15.56], [-6.33, -3.17, 15.56], [-3.57, -2.64, 15.84], [-4.27, 5.0, 16.33], [-6.19, -4.58, 16.35], [-3.43, -2.54, 17.46], [-2.13, -1.57, 17.48], [-6.05, -4.47, 17.97], [-4.74, -1.99, 18.25], [-7.19, 1.33, 18.25], [-0.68, -0.5, 18.56], [-5.04, -3.73, 19.66], [-4.88, 3.03, 19.97], [-2.43, -0.29, 19.97], [-6.8, -5.03, 20.25], [-7.49, 2.61, 20.74], [-2.29, -1.69, 20.76], [-6.66, -4.92, 21.87], [-5.35, -3.96, 21.89], [-2.16, -1.6, 22.39], [-6.36, 0.88, 22.64], [-4.9, -1.06, 22.65], [-3.9, -2.88, 22.99], [-5.05, 4.39, 24.07], [-8.11, 0.66, 24.34], [-5.65, -2.64, 24.36], [-6.76, 3.02, 24.79], [-6.8, -5.02, 25.03], [-5.49, -4.04, 25.16], [-6.6, 3.18, 26.43], [-5.29, 4.17, 26.33], [-5.38, -3.97, 26.74], [-3.97, -1.39, 27.12], [-6.31, 1.85, 27.38], [-7.05, -5.14, 27.12], [-6.43, -1.21, 50.16], [-5.48, 1.22, 51.01], [-6.27, 2.28, 48.54], [-5.18, -2.91, 48.39], [-6.15, -1.6, 46.11], [-5.39, 1.1, 46.11], [-6.32, 2.36, 43.77], [-5.22, -2.86, 43.77], [-6.15, -1.6, 41.43], [-5.39, 1.1, 41.43], [-6.32, 2.36, 39.09], [-5.22, -2.86, 39.09], [-6.15, -1.6, 36.75], [-5.39, 1.1, 36.75], [-6.32, 2.36, 34.41], [-5.22, -2.86, 34.4], [-5.98, -1.52, 32.08], [-5.45, 1.21, 31.92], [-6.66, 2.51, 29.61], [-5.52, -2.67, 29.63], [-2.87, 1.42, 50.16], [-9.04, -1.41, 51.01], [-9.83, -0.35, 48.54], [-1.62, -0.27, 48.39], [-2.59, 1.04, 46.11], [-8.95, -1.54, 46.11], [-9.88, -0.28, 43.77], [-1.66, -0.22, 43.77], [-2.59, 1.04, 41.43], [-8.95, -1.54, 41.43], [-9.88, -0.28, 39.09], [-1.66, -0.22, 39.09], [-2.59, 1.04, 36.75], [-8.95, -1.54, 36.75], [-9.88, -0.28, 34.41], [-1.66, -0.22, 34.4], [-2.65, 1.0, 32.03], [-8.82, -1.63, 32.22], [-10.09, 0.07, 30.53], [-1.67, -0.2, 29.66]], "largest_force_eV_per_A": 0.024}, "run_times": ["structure search with the learned potential PET-MAD and D3 (160 atoms): 489 s on 16 vCPUs (AMD EPYC).", "r²SCAN+rVV10 potentials and edges of a bulk crystal in our DFT code, 2 runs (2 to 12 atoms): 4 to 7 s each on 16 vCPUs (AMD EPYC).", "HSE06 band edges of a bulk crystal in our DFT code, 2 runs (2 to 12 atoms): 9 to 29 s each on 16 vCPUs (AMD EPYC, Intel Xeon).", "r²SCAN+rVV10 relaxation of a slab in our DFT code, 3 runs (40 to 160 atoms): 42 to 429 s each on 16 vCPUs (AMD EPYC, Intel Xeon).", "r²SCAN+rVV10 single point of a slab in our DFT code, 3 runs (40 to 160 atoms): 60 to 385 s each on 16 vCPUs (AMD EPYC, Intel Xeon)."]}